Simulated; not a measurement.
{"formula": "RbAsS3", "space_group": "P2_1", "property": "Bader charges", "method": {"name": "r²SCAN+rVV10, with Bader's analysis of the density", "program": "our DFT code", "known_error": "In our tests on over 100 crystals, our DFT code's and VASP's mean charges of an element differed by 0.01 e in the median, and by about 0.3 e at most, in perchlorates, where our DFT code's match a calculation with all the electrons."}, "notes": ["Sites are numbered by element in the order of the structure's list, and are given only where an element's atoms differ by 0.05 e or more.", "A Bader charge is not an oxidation state: in a salt it's usually smaller, and in an alloy it also counts how the atoms share the space.", "Our own script averages the atoms' charges, and gives any maximum of the density on a bond between two like atoms of a non-metal or metalloid to those atoms.", "The remaining notes are on the crystal's structure and ground state.", "The gap in r²SCAN+rVV10 is typically 20 to 30% too narrow, by our tests."], "caution": "The crystal's structure or ground state is in some doubt; see the notes after the results.", "values": {"mean_charges_e": {"Rb": 0.83, "As": 0.74, "S": -0.52}, "charges_of_unlike_sites_e": {"S1": -0.36, "S2": -0.35, "S3": -0.86}, "mean_basin_volumes_Å3": {"Rb": 28.2, "As": 22.9, "S": 28.6}}, "structure": {"cell": {"a": 4.65, "b": 7.458, "c": 8.001, "beta": 99.18}, "sites": [["Rb", "2a", 0.06, 0, 0.1898], ["As", "2a", 0.2794, 0.0367, 0.7567], ["S", "2a", 0.0965, 0.3916, 0.4225], ["S", "2a", 0.4055, 0.5874, 0.445], ["S", "2a", 0.4841, 0.8241, 0.9103]], "relaxed_in": "r²SCAN+rVV10", "starting_structure": "a guess, made by putting other elements into another crystal's structure, and relaxing or resizing it with learned potentials"}, "ground_state": {"method": "r²SCAN+rVV10", "program": "our DFT code", "energy_above_hull_meV_per_atom": 0, "magnetic_order": "none"}, "notes_on_the_results": {"notes": ["The remaining notes are on the crystal's structure and ground state.", "Learned potentials relaxed some other structures of this formula and put them higher, and DFT didn't calculate them, so one may still be lower."]}, "run_times": {"this_property": ["Our DFT code, r²SCAN+rVV10 single point with Bader charges (10 atoms, 144 k-points): 18 s on 16 vCPUs (Intel Xeon)."]}}